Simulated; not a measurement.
{"material": "P4mm PbTiO₃(100) on P2₁/m Bi₂In₄S₉(100)", "family": "junctions of semiconductors and insulators", "design": {"substrate": "Bi2In4S9", "film": "PbTiO3", "fit": 1}, "method": "One abrupt interface between two stoichiometric slabs in vacuum, at 0 K, with the film strained to the substrate. Indices are on the axes of each space group's standard setting. Each crystal was relaxed beforehand in r²SCAN+rVV10 in VASP. The learned potential PET-MAD ranked its faces and endings, and with D3 chose the arrangement, and but for magnetic metals and some other magnets set the film's thinning and inner displacements and each slab's far face, which DFT holds as they are. r²SCAN+rVV10 in our DFT code (PAW, 480 eV, dipole correction) relaxed up to 6 Å on each side of the interface, and the same atoms of each slab alone, for up to three pairs of endings. The values are those of the pair with the highest work of separation less the cost of its two cuts, which is the potential's less what the bare slabs gain in DFT. Band edges are those of the unstrained bulk crystals in HSE06, plus any spin–orbit shift, lined up by the atoms' potentials in each slab's middle, and followed to the interface along any field there. The spin–orbit shifts of Bi₂In₄S₉ and PbTiO₃ are HSE06's own, on that build. They're how far the whole zone's edges move, against the mean potential, when the coupling is turned on.", "check_against_measurements": {"summary": "The valence offsets were compared with published measurements on 103 pairs, whatever face was measured, and the conduction offsets on 40, many of them derived from measured gaps. They were 0.91 and 0.93 eV off (root mean square). Half of the valence offsets were within 0.38 eV, but 19 missed by over 1 eV, and the worst by 3.9 eV. Sorted afterwards, those with a face that is said to be made neutral by a partly filled plane, or with a warning of a field, did no better than predicting no change, and those with a gap of over 6 eV were about 1.2 eV off. The work and the dipole are unchecked. About a fifth of the library was added after this comparison: most of its magnets, ordered alloys and semimetals, every crystal of over 24 atoms, and those with Pr, Nd or a noble gas.", "properties": {"valence offset": {"bar": "missed, with a mean error in a change of 0.92 eV, against a bar of 0.35 and 1.76 for predicting no change", "least_change_taken_as_resolved": "0.95 eV"}, "conduction offset": {"bar": "missed, with a mean error in a change of 0.70 eV, against a bar of 0.35 and 1.42 for predicting no change", "least_change_taken_as_resolved": "0.95 eV"}}}, "warnings": ["Only those faces of Bi₂In₄S₉ that have small cells were tried, so it may have one of lower energy.", "Nothing tests how far the two crystals would react in time, or whether this interface could be grown. Other faces, endings or oxygen contents can give very different values."], "caution": "Some of these results are doubtful; see the notes after them.", "substrate": {"formula": "Bi2In4S9", "space_group": "P2_1/m", "lattice_lengths_A": [11.127, 3.925, 16.244], "face": "(100)", "cells_in_the_ending": 1, "outer_planes_before_relaxing": "S₂, In₂ at 1.4 Å, S at 2.4 Å, S at 2.9 Å (the cut goes through a plane of S₃, and leaves it partly filled, with S₂)", "on_the_relaxed_bare_face": "each element's outermost atom lies at a depth of 0.0 Å for S, 0.9 Å for In and 5.3 Å for Bi", "hse06_gap_eV": 2.17, "r2scan_rvv10_gap_without_spin_orbit_coupling_eV": 2.06, "spin_orbit_coupling_included": true, "bare_ionisation_energy_eV": 7.44, "bare_electron_affinity_eV": 5.27}, "film": {"formula": "PbTiO3", "space_group": "P4mm", "lattice_lengths_A": [3.895, 3.895, 4.133], "face": "(100)", "cells_in_the_ending": 1, "outer_planes_before_relaxing": "TiO₂, PbO at 1.9 Å", "on_the_relaxed_bare_face": "each element's outermost atom lies at a depth of 0.0 Å for O, 0.2 Å for Ti and 1.7 Å for Pb", "note": "The lattice lengths are the unstrained crystal's, and the bare levels the strained film's.", "hse06_gap_eV": 2.84, "r2scan_rvv10_gap_without_spin_orbit_coupling_eV": 2.0, "spin_orbit_coupling_included": true, "bare_ionisation_energy_eV": 6.21, "bare_electron_affinity_eV": 3.37}, "fit": "4 cells of PbTiO₃(100) on 1 of Bi₂In₄S₉(100), with [010] along [010], in 63.8 Å² and 160 atoms; the film is strained by +0.8% and −1.7% in the plane and +0.6% along its normal", "values": {"valence_offset_eV": -0.03, "conduction_offset_eV": 0.64, "work_of_separation_J_per_m2": 0.37, "shortest_distance_across_A": 2.21, "interface_dipole_eV": -1.26, "alignment": "between types I and II, as the two valence edges are nearly level"}, "standard_errors": {}, "definitions": {"valence_offset_eV": "The film's valence edge less the substrate's.", "conduction_offset_eV": "The film's conduction edge less the substrate's.", "work_of_separation_J_per_m2": "The energy to part the interface into two relaxed slabs, with the film still strained.", "shortest_distance_across_A": "The shortest distance between an atom of the substrate and one of the film.", "interface_dipole_eV": "How far joining raises the film's levels against the substrate's, from where a common vacuum level puts them."}, "search": ["the learned potential PET-MAD, with D3's dispersion, relaxed 32 placings of 2 pairs of endings, and has a work of separation of 0.41 J/m² for this one", "Bi₂In₄S₉ ends, before relaxing and in one cell of its face, in S₂, In₂ at 1.4 Å, S at 2.4 Å, S at 2.9 Å (the cut goes through a plane of S₃, and leaves it partly filled, with S₂)", "PbTiO₃ ends, before relaxing and in one cell of its face, in TiO₂, PbO at 1.9 Å"], "other_endings": ["in the same DFT with PbTiO₃ ending in PbO, TiO₂ at 1.9 Å, which ranks 0.20 J/m² behind: valence offset +2.06 eV, conduction offset +2.73 eV, dipole −0.29 eV and work of separation 0.18 J/m², with a bare ionisation energy of 5.09 eV for PbTiO₃ and O–S nearest across (its joined cell's furthest atom, of S, moved 1.11 Å; less sure, for charge in r²SCAN's own bands)"], "bonding": "shortest distance across 2.21 Å (O–In, the film's atom first); contacts within 1.17 times their covalent radii and 0.7 Å of both atoms' shortest: O–In 1.6 per nm² at 2.21 Å, Ti–S 3.1 per nm² at 2.61–2.76 Å", "structure": {"cell_A": [[3.925, 0.0, 0.0], [0.0, 16.244, 0.0], [0.0, 0.0, 57.6]], "symbols": "S S In In S S S In S In Bi Bi S S S S S S Bi Bi In S In S S S S S In In In In S S S S S In S In Bi Bi S S S S S S Bi Bi In S In S S S In In S S Pb O Ti O O Pb O Ti O O Pb O Ti O O Pb O Ti O O Pb O Ti O O Pb O Ti O O Pb O Ti O O Pb O Ti O O Pb O Ti O O Pb O Ti O O Pb O Ti O O Pb O Ti O O Pb O Ti O O Pb O Ti O O Pb O Ti O O Pb O Ti O O Pb O Ti O O Pb O Ti O O Pb O Ti O O Pb O Ti O O", "substrate_atoms": 60, "positions_from_the_learned_potential_A": [[0.95, 9.26, 7.03], [2.93, 5.55, 6.7], [0.97, 4.95, 8.11], [2.91, 7.96, 7.67], [0.97, 2.6, 8.81], [0.97, 6.98, 9.54], [2.94, 15.95, 10.42], [2.93, 2.28, 10.45], [2.95, 4.43, 11.78], [0.99, 6.02, 11.86], [0.98, 10.2, 11.98], [0.98, 15.54, 12.23], [2.95, 7.96, 12.36], [2.94, 11.99, 12.31], [0.98, 1.85, 12.45], [2.94, 16.07, 14.41], [0.98, 5.82, 14.49], [0.98, 9.95, 14.55], [2.94, 2.41, 14.6], [2.94, 7.59, 14.94], [2.94, 11.81, 14.99], [0.98, 13.41, 15.09], [0.98, 15.57, 16.38], [0.98, 1.92, 16.41], [2.94, 11.23, 17.5], [0.98, 7.91, 17.56], [2.94, 4.73, 17.59], [2.94, 15.4, 18.02], [0.98, 3.85, 18.81], [0.98, 10.1, 18.9], [2.94, 6.98, 19.06], [2.94, 13.23, 19.14], [0.98, 1.67, 19.93], [0.98, 12.35, 20.37], [2.94, 9.16, 20.4], [0.98, 5.84, 20.45], [2.94, 15.15, 21.54], [2.94, 1.51, 21.57], [2.94, 3.66, 22.86], [0.98, 5.27, 22.97], [0.98, 9.49, 23.02], [0.98, 14.67, 23.36], [2.94, 7.13, 23.41], [2.94, 11.26, 23.46], [0.98, 1.01, 23.54], [2.95, 15.17, 25.55], [0.99, 5.07, 25.66], [0.96, 9.09, 25.58], [2.95, 1.53, 25.69], [2.95, 6.84, 25.98], [2.83, 10.95, 26.04], [0.9, 12.45, 26.75], [1.11, 14.91, 27.56], [1.0, 1.21, 27.53], [3.2, 9.81, 28.32], [3.09, 14.5, 29.19], [2.01, 9.03, 30.39], [3.43, 12.06, 29.38], [1.37, 11.48, 30.91], [0.13, 7.6, 30.86], [2.6, 6.03, 50.89], [0.62, 3.35, 50.9], [0.63, 3.69, 49.05], [0.61, 5.47, 49.03], [2.58, 3.36, 49.03], [2.59, 5.87, 47.02], [0.62, 3.37, 47.04], [0.62, 3.68, 45.1], [0.62, 5.44, 45.11], [2.58, 3.37, 45.1], [2.58, 5.88, 43.15], [0.62, 3.37, 43.15], [0.62, 3.68, 41.18], [0.62, 5.44, 41.19], [2.58, 3.37, 41.18], [2.58, 5.88, 39.23], [0.62, 3.37, 39.23], [0.6, 3.68, 37.29], [0.6, 5.44, 37.29], [2.58, 3.39, 37.31], [2.56, 5.83, 35.19], [0.61, 3.42, 35.32], [0.58, 3.69, 33.51], [0.58, 5.44, 33.42], [2.57, 3.42, 33.33], [2.6, 1.97, 50.89], [0.62, 15.53, 50.9], [0.63, 15.87, 49.05], [0.61, 1.4, 49.03], [2.58, 15.54, 49.03], [2.59, 1.81, 47.02], [0.62, 15.55, 47.04], [0.62, 15.87, 45.1], [0.62, 1.38, 45.11], [2.58, 15.56, 45.1], [2.58, 1.82, 43.15], [0.62, 15.55, 43.15], [0.62, 15.87, 41.18], [0.62, 1.38, 41.19], [2.58, 15.56, 41.18], [2.58, 1.82, 39.23], [0.62, 15.55, 39.23], [0.6, 15.87, 37.3], [0.62, 1.39, 37.3], [2.59, 15.58, 37.31], [2.54, 1.7, 35.09], [0.64, 15.6, 35.33], [0.56, 15.81, 33.51], [0.62, 1.36, 33.4], [2.61, 15.6, 33.36], [2.6, 14.16, 50.89], [0.62, 11.47, 50.9], [0.63, 11.81, 49.05], [0.61, 13.59, 49.03], [2.58, 11.48, 49.03], [2.59, 14.0, 47.02], [0.62, 11.49, 47.04], [0.62, 11.81, 45.1], [0.62, 13.56, 45.11], [2.58, 11.5, 45.1], [2.58, 14.0, 43.15], [0.62, 11.49, 43.15], [0.62, 11.81, 41.18], [0.62, 13.56, 41.19], [2.58, 11.5, 41.18], [2.58, 14.0, 39.23], [0.62, 11.49, 39.23], [0.62, 11.8, 37.28], [0.64, 13.58, 37.29], [2.61, 11.53, 37.31], [2.54, 13.88, 35.22], [0.71, 11.58, 35.34], [0.61, 11.83, 33.47], [0.67, 13.61, 33.4], [2.7, 11.59, 33.47], [2.6, 10.09, 50.89], [0.62, 7.41, 50.9], [0.63, 7.75, 49.05], [0.61, 9.53, 49.03], [2.58, 7.42, 49.03], [2.59, 9.93, 47.02], [0.62, 7.43, 47.04], [0.62, 7.74, 45.1], [0.62, 9.5, 45.11], [2.58, 7.43, 45.1], [2.58, 9.94, 43.15], [0.62, 7.43, 43.15], [0.62, 7.74, 41.18], [0.62, 9.5, 41.19], [2.58, 7.43, 41.18], [2.58, 9.94, 39.23], [0.62, 7.43, 39.23], [0.62, 7.74, 37.27], [0.63, 9.52, 37.28], [2.56, 7.45, 37.3], [2.59, 9.85, 35.2], [0.55, 7.47, 35.33], [0.62, 7.76, 33.43], [0.64, 9.54, 33.45], [2.49, 7.53, 33.44]], "relaxed_positions_A": [[0.95, 9.26, 7.03], [2.93, 5.55, 6.7], [0.97, 4.95, 8.11], [2.91, 7.96, 7.67], [0.97, 2.6, 8.81], [0.97, 6.98, 9.54], [2.94, 15.95, 10.42], [2.93, 2.28, 10.45], [2.95, 4.43, 11.78], [0.99, 6.02, 11.86], [0.98, 10.2, 11.98], [0.98, 15.54, 12.23], [2.95, 7.96, 12.36], [2.94, 11.99, 12.31], [0.98, 1.85, 12.45], [2.94, 16.07, 14.41], [0.98, 5.82, 14.49], [0.98, 9.95, 14.55], [2.94, 2.41, 14.6], [2.94, 7.59, 14.94], [2.94, 11.81, 14.99], [0.98, 13.41, 15.09], [0.98, 15.57, 16.38], [0.98, 1.92, 16.41], [2.94, 11.23, 17.5], [0.98, 7.91, 17.56], [2.94, 4.73, 17.59], [2.94, 15.4, 18.02], [0.98, 3.85, 18.81], [0.98, 10.1, 18.9], [2.94, 6.98, 19.06], [2.94, 13.23, 19.14], [0.98, 1.67, 19.93], [0.98, 12.35, 20.37], [2.94, 9.16, 20.4], [0.98, 5.84, 20.45], [2.94, 15.15, 21.54], [2.94, 1.51, 21.57], [2.94, 3.66, 22.86], [0.98, 5.27, 22.97], [0.98, 9.49, 23.02], [0.98, 14.67, 23.36], [2.94, 7.13, 23.41], [2.94, 11.26, 23.46], [0.98, 1.01, 23.54], [2.96, 15.24, 25.51], [0.98, 5.07, 25.63], [0.96, 9.08, 25.58], [2.97, 1.55, 25.73], [2.95, 6.89, 25.97], [2.92, 11.03, 26.11], [0.96, 12.65, 26.17], [1.07, 14.81, 27.49], [1.01, 1.15, 27.55], [2.84, 10.02, 28.36], [3.05, 14.45, 29.14], [1.78, 9.26, 31.53], [3.19, 12.04, 29.57], [1.18, 11.71, 31.17], [-0.17, 7.85, 31.03], [2.58, 6.05, 51.16], [0.6, 3.37, 51.17], [0.61, 3.71, 49.32], [0.6, 5.49, 49.3], [2.56, 3.38, 49.29], [2.57, 5.89, 47.29], [0.6, 3.39, 47.31], [0.6, 3.7, 45.37], [0.6, 5.46, 45.37], [2.57, 3.39, 45.37], [2.56, 5.9, 43.41], [0.6, 3.39, 43.41], [0.6, 3.7, 41.45], [0.6, 5.46, 41.45], [2.57, 3.39, 41.45], [2.56, 5.9, 39.49], [0.6, 3.39, 39.49], [0.57, 3.67, 37.58], [0.6, 5.46, 37.54], [2.57, 3.44, 37.56], [2.47, 5.79, 35.67], [0.61, 3.5, 35.55], [0.56, 3.72, 33.75], [0.61, 5.51, 33.6], [2.58, 3.45, 33.59], [2.58, 1.99, 51.16], [0.6, 15.55, 51.17], [0.61, 15.89, 49.32], [0.6, 1.43, 49.3], [2.56, 15.56, 49.29], [2.57, 1.83, 47.29], [0.6, 15.57, 47.31], [0.6, 15.89, 45.37], [0.6, 1.4, 45.37], [2.57, 15.58, 45.37], [2.56, 1.84, 43.41], [0.6, 15.58, 43.41], [0.6, 15.89, 41.45], [0.6, 1.4, 41.45], [2.57, 15.58, 41.45], [2.56, 1.84, 39.49], [0.6, 15.58, 39.49], [0.59, 15.92, 37.58], [0.6, 1.44, 37.56], [2.57, 15.61, 37.55], [2.54, 1.73, 35.31], [0.62, 15.66, 35.6], [0.56, 15.86, 33.79], [0.62, 1.42, 33.69], [2.59, 15.68, 33.66], [2.58, 14.18, 51.16], [0.6, 11.49, 51.17], [0.61, 11.83, 49.32], [0.6, 13.61, 49.3], [2.56, 11.5, 49.29], [2.57, 14.02, 47.29], [0.6, 11.51, 47.31], [0.6, 11.83, 45.37], [0.6, 13.58, 45.37], [2.57, 11.52, 45.37], [2.56, 14.02, 43.41], [0.6, 11.51, 43.41], [0.6, 11.83, 41.45], [0.6, 13.58, 41.45], [2.57, 11.52, 41.45], [2.56, 14.02, 39.49], [0.6, 11.51, 39.49], [0.58, 11.79, 37.53], [0.61, 13.59, 37.49], [2.59, 11.55, 37.54], [2.53, 13.93, 35.57], [0.71, 11.53, 35.55], [0.59, 11.92, 33.7], [0.63, 13.68, 33.72], [2.7, 11.56, 33.65], [2.58, 10.12, 51.16], [0.6, 7.43, 51.17], [0.61, 7.77, 49.32], [0.6, 9.55, 49.3], [2.56, 7.44, 49.29], [2.57, 9.96, 47.29], [0.6, 7.45, 47.31], [0.6, 7.77, 45.37], [0.6, 9.52, 45.37], [2.57, 7.46, 45.37], [2.56, 9.96, 43.41], [0.6, 7.45, 43.41], [0.6, 7.77, 41.45], [0.6, 9.52, 41.45], [2.57, 7.46, 41.45], [2.56, 9.96, 39.49], [0.6, 7.45, 39.49], [0.59, 7.78, 37.56], [0.62, 9.54, 37.53], [2.56, 7.46, 37.56], [2.47, 9.84, 35.37], [0.59, 7.45, 35.61], [0.4, 7.51, 33.71], [0.82, 9.41, 33.51], [2.55, 7.46, 33.78]], "largest_force_eV_per_A": 0.109}, "notes_on_the_results": {"warnings": ["Bi₂In₄S₉'s bare levels, and so the dipole, are those of its partly filled plane, and may be far from a real surface's. So may the line-up, where the crystals hardly bond.", "The joined cell has rearranged, moving an atom of In in Bi₂In₄S₉ by 1.7 Å, and another search could end elsewhere.", "The comparison with measurements had no search of the whole zone, and took every spin–orbit shift from r²SCAN, so it doesn't test how the edges of Bi₂In₄S₉ and PbTiO₃ are found here."]}, "run_times": ["structure search with the learned potential PET-MAD and D3 (160 atoms): 666 s on 16 vCPUs (AMD EPYC).", "r²SCAN+rVV10 potentials and edges of a bulk crystal in our DFT code, 2 runs (5 to 30 atoms): 4 to 28 s each on 16 vCPUs (AMD EPYC).", "HSE06 band edges of a bulk crystal in our DFT code (30 atoms): 12 s on 60 vCPUs (AMD EPYC).", "HSE06 band edges of a bulk crystal in our DFT code (5 atoms): 10 s on 16 vCPUs (AMD EPYC).", "r²SCAN+rVV10 relaxation of a slab in our DFT code, 5 runs (60 to 160 atoms): 101 to 2,264 s each on 16 vCPUs (AMD EPYC, Intel Xeon).", "r²SCAN+rVV10 single point of a slab in our DFT code, 5 runs (60 to 160 atoms): 48 to 267 s each on 16 vCPUs (AMD EPYC).", "HSE06 band edges of Bi₂In₄S₉, at listed points and over the zone, in our DFT code (30 atoms): 33 s on 16 vCPUs (AMD EPYC).", "HSE06 band edges of Bi₂In₄S₉ over the zone, without and with spin–orbit coupling, each started from r²SCAN, in our DFT code (30 atoms): 1,197 s on 16 vCPUs (Intel Xeon).", "HSE06 band edges of PbTiO₃, at listed points and over the zone, in our DFT code (5 atoms): 12 s on 16 vCPUs (AMD EPYC).", "HSE06 band edges of PbTiO₃ over the zone, without and with spin–orbit coupling, each started from r²SCAN, in our DFT code (5 atoms): 39 s on 16 vCPUs (Intel Xeon)."]}